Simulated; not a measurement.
{"material": "F-43m ZnSe(100) on Pca2₁ Bi₂WO₆(010)", "family": "junctions of semiconductors and insulators", "design": {"substrate": "Bi2WO6", "film": "ZnSe", "fit": 1}, "method": "Our DFT code. r²SCAN+rVV10 with PAW at 480 eV and a dipole correction, on two stoichiometric slabs that meet at one interface, in vacuum. A metal's slab is about 12 Å thick, and another's about 18 to 22 Å, or less in the densest crystals. The learned potential PET-MAD, with D3, thins the strained film, relaxes each slab's far face, and searches the placings of a few stored endings. It moves a magnetic metal, and some other magnets, only as a whole, and those thin as a usual metal does. For up to three pairs of endings, DFT then relaxes up to 6 Å on each side of the interface, with the rest of the film rigid, and the same atoms of each slab alone. The values are those of the pair with the highest work of separation less the cost of its two cuts, which is the potential's less what the bare slabs gain in DFT. Band edges are the unstrained bulk crystals' in HSE06, plus spin–orbit shifts from r²SCAN in VASP where an element is as heavy as Cu (in a magnet, only with Se, Br, Te or I). They are lined up by the atoms' potentials in each slab's middle, and followed to the interface along any field there. Where a metal's carriers enter r²SCAN's own bands, they are read just behind the relaxed atoms. The crystals were relaxed once beforehand in VASP's r²SCAN+rVV10, and PET-MAD ranked their faces.", "check_against_measurements": {"summary": "The valence offsets were compared with published measurements on 103 pairs, whatever face was measured, and the conduction offsets on 40, many of them derived from measured gaps. They were 0.91 and 0.93 eV off (root mean square). Half of the valence offsets were within 0.38 eV, but 19 missed by over 1 eV, and the worst by 3.9 eV. Sorted afterwards, those with a face that is said to be made neutral by a partly filled plane, or with a warning of a field, did no better than predicting no change, and those with a gap of over 6 eV were about 1.2 eV off. The work and the dipole are unchecked. About a fifth of the library was added after this comparison: most of its magnets, ordered alloys and semimetals, every crystal of over 24 atoms, and those with Pr, Nd or a noble gas.", "properties": {"valence offset": {"bar": "missed, with a mean error in a change of 0.92 eV, against a bar of 0.35 and 1.76 for predicting no change", "least_change_taken_as_resolved": "0.95 eV"}, "conduction offset": {"bar": "missed, with a mean error in a change of 0.70 eV, against a bar of 0.35 and 1.42 for predicting no change", "least_change_taken_as_resolved": "0.95 eV"}}}, "known_limit": "Our DFT code often warns that a k-mesh, which is shifted off Γ, lacks the crystal's symmetry. For 107 bulk crystals with that warning, the HSE06 gaps were within 0.1 eV of VASP's. Its effect on the slabs is untested.", "no_result": "The band edges of bulk Bi₂WO₆ couldn't be calculated, so no DFT was run on the interface. The electrons did not reach self-consistency.", "run_times": ["r²SCAN+rVV10 potentials and edges of a bulk crystal in our DFT code, 2 runs (2 to 36 atoms): 5 to 12 s each on 16 vCPUs (AMD EPYC, Intel Xeon).", "HSE06 band edges of a bulk crystal in our DFT code (36 atoms): 23 s on 60 vCPUs (AMD EPYC).", "HSE06 band edges of a bulk crystal in our DFT code (2 atoms): 6 s on 16 vCPUs (AMD EPYC).", "structure search with the learned potential PET-MAD and D3 (100 atoms): 336 s on 16 vCPUs (AMD EPYC)."]}